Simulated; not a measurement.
{"formula": "Cs2Li2SiSe4", "space_group": "P-1", "property": "effective masses", "method": {"name": "r²SCAN+rVV10 without spin–orbit coupling or phonons, as the bare bands' conductivity masses, averaged over each edge's carriers at 300 K", "program": "The DFT code and BoltzTraP2 26.3.1", "known_error": "In our tests against HSE06 with spin–orbit coupling, r²SCAN's mean masses were 8% off for the electrons of 12 semiconductors and 13% off for the holes of nine, which were mostly too light."}, "notes": ["A carrier's mass is the harmonic mean over directions.", "The distance to the next band is the least at one k-point, among the states within 0.1 eV of the edge.", "Coordinates of k are in the reciprocal axes of the conventional cell.", "The remaining notes are on the crystal's structure and ground state.", "The gap in r²SCAN+rVV10 is typically 20 to 30% too narrow, by our tests."], "values": {"electron_mass_mₑ": 0.49, "electron_masses_by_direction_mₑ": {"at 19° from b": 0.34, "at 19° from the normal to the ab plane": 0.47, "at 11° from a": 0.98}, "electron_density_of_states_mass_mₑ": 0.5, "effective_density_of_conduction_states_at_300_K_per_cm3": 8.8e+18, "conduction_bottom_at": "Γ", "distance_to_the_next_conduction_band_eV": 0.65, "hole_mass_mₑ": 2.0, "hole_masses_by_direction_mₑ": {"at 26° from [110]": 1.1, "at 18° from c": 2.2, "at 29° from the normal to the bc plane": 6.0}, "hole_density_of_states_mass_mₑ": 2.1, "effective_density_of_valence_states_at_300_K_per_cm3": 7.5e+19, "valence_top_at": "zone-boundary point k = (0.5, 0, 0)", "distance_to_the_next_valence_band_eV": 0.05}, "structure": {"cell": {"a": 7.068, "b": 7.084, "c": 10.889, "alpha": 75.33, "beta": 87.55, "gamma": 86.86}, "sites": [["Cs", "2i", 0.15, 0.4791, 0.2715], ["Cs", "2i", 0.2965, 0.2334, 0.9386], ["Li", "2i", 0.1916, 0.9287, 0.458], ["Li", "2i", 0.4425, 0.2742, 0.5852], ["Si", "2i", 0.3208, 0.8611, 0.733], ["Se", "2i", 0.131, 0.1199, 0.6226], ["Se", "2i", 0.1987, 0.7344, 0.9269], ["Se", "2i", 0.3447, 0.6301, 0.6152], ["Se", "2i", 0.3927, 0.0091, 0.2584]], "relaxed_in": "r²SCAN+rVV10", "starting_structure": "a guess, made by putting other elements into another crystal's structure, and relaxing or resizing it with learned potentials"}, "ground_state": {"method": "r²SCAN+rVV10", "program": "dft", "energy_above_hull_meV_per_atom": 0, "magnetic_order": "none"}, "run_times": {"this_property": ["r²SCAN+rVV10 single point with band energies, 5 runs (18 atoms, 24 k-points): from 13 s (bands at 55 k-points) to 66 s (bands at 320 k-points) on 16 vCPUs (Intel Xeon), summing to 3.2 min.", "BoltzTraP2, band interpolation and Boltzmann transport (18 atoms, 6 bands, 574 irreducible k-points): 6 s on 4 vCPUs (AMD EPYC).", "Together these used 52 vCPU-minutes."]}}